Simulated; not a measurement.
{"property": "how strain changes a point defect's energies", "host": "α-Al2O3", "formula": "Al2O3", "defect": "Mg on a site of Al paired with Mg on a site of Al", "symbol": "Mg_Al–Mg_Al", "method": "Plane-wave PAW DFT, in a supercell of 190 sites with one k-point away from Γ, Gaussian smearing of 0.01 eV and no symmetry, at 0 K and without vibrations, dispersion or spin–orbit coupling. Each charge starts from its own lowest site, structure and spin, which a search of many sites, rebonded shapes and random moves had found in r²SCAN and HSE06, without strain and with an older build. HSE06 relaxed the atoms to 0.005 eV/Å without strain, and to 0.01 at each strain of the series. DD-r²SCAN, r²SCAN and HSEsol each moved the atoms again, without strain. Each method has its own lattice and elastic constants, and its cutoff's middle is 510 eV in HSE06, 570 eV in DD-r²SCAN, 570 eV in r²SCAN and 570 eV in HSEsol. DD-r²SCAN is a dielectric-dependent global hybrid on r²SCAN, whose 32.2% of exact exchange is the inverse of r²SCAN's optical permittivity. G₀W₀ gives only the slope of the host's gap, on r²SCAN's orbitals and lattice and among 4×4×4 k-points. Each relaxed cell was searched for lower electronic states, with an open shell's net spin held. A strained one starts from the unstrained structure and magnetic order, so another form may come lower under strain. Dipoles come from the stress less the perfect supercell's, averaged over the defect's own symmetry. Charged formation energies have Kumagai and Oba's correction, with r²SCAN's static permittivity and its slope in the strain. Their dipoles take the band edge's own slope, in place of the program's estimated offset.", "known_error": "Against measurements, and as a share of their mean size, HSE06 missed the volumes of 12 dopants in Si, Ge, GaAs and diamond by 20% on average, the pressure shifts of 16 levels in Si, Ge, GaAs and InP by 19%, and the traceless dipoles of 6 defects in Si and diamond by 26%, with every clear sign right. Most of those levels' shifts are largely the band's own. No other host was checked, and so no oxide or nitride.", "definitions": "Strain and stress are positive in tension. The conventional cell's a lies along x and its b in the plane of x and y, and tensors are listed as xx, yy, zz, yz, xz and xy. The elastic dipole is minus the formation energy's slope in the strain, with the atoms' chemical potentials fixed. The relaxation volume is that energy's slope in the pressure, where 1 Å³ is 6.24 meV/GPa. It's the crystal's change of volume at a fixed number of sites. An atom's listed neighbours are only its nearest, and may leave out bonds that are over about a tenth longer. A charged defect's values depend on where its electrons go, and have the Fermi level tied to the valence band's top unless they name the conduction band. Where a strain splits either edge, dipoles and slopes take its mean, while the series takes the highest valence state and the lowest conduction one. Under biaxial strain the crystal is a film on the named plane with a free face, and under uniaxial stress a bar along the named direction with free sides, both by linear elasticity. Slopes are for the printed orientation under each equivalent plane or direction. The series takes at each sign the one that lowers the energy most, as if the defect could turn. Each charge is oriented and turned by itself, so the difference of two charges' printed slopes needn't be a level's. The values hold only for the printed form and its copies under the host's symmetry. Any form on an unlike site or along an unlike bond wasn't strained, though it can lie close in energy and have slopes of the other sign.", "notes": ["At the charge +1: Another spin lay close in the search, so the spin is uncertain.", "By the search it can also take the charge -2 and +2, at which it wasn't strained.", "All the methods share a supercell and k-point that needn't have the host's symmetry. Where an unpaired electron has nearly equal orbitals to choose from, that can pick one or turn the dipole.", "r²SCAN has no value for the charge +1, since a carrier spread over the supercell.", "At a biaxial strain of -2% in HSE06, the charge +1 may have changed its form, as an atom moved 0.17 Å and its spin moved.", "At a biaxial strain of -1% in HSE06, the charge +1 may have changed its form, as an atom moved 0.19 Å and its spin moved.", "At a biaxial strain of +1% in HSE06, the charge +1 may have changed its form, as an atom moved 0.16 Å and its spin moved.", "At a biaxial strain of +2% in HSE06, the charge +1 may have changed its form, as an atom moved 0.17 Å and its spin moved.", "r²SCAN has no value for the charge -1, since its spin was shared out differently."], "host_crystal": {"space_group": "R-3c", "a_b_c_Å": {"HSE06": [4.753, 4.753, 12.98], "DD-r²SCAN": [4.719, 4.719, 12.89], "r²SCAN": [4.759, 4.759, 12.996], "HSEsol": [4.73, 4.73, 12.906]}, "volume_per_atom_Å3": {"HSE06": 8.46, "DD-r²SCAN": 8.29, "r²SCAN": 8.5, "HSEsol": 8.34}, "bulk_modulus_GPa": {"HSE06": 258, "DD-r²SCAN": 277, "r²SCAN": 255, "HSEsol": 266}, "elastic_constants_in_HSE06_GPa": {"C11": 500, "C12": 166, "C13": 121, "C14": 21, "C24": -21, "C33": 503, "C44": 150, "C56": 21, "C66": 167}, "band_gap_eV": {"HSE06": 8.17, "DD-r²SCAN": 10.51, "r²SCAN": 7.15, "HSEsol": 8.29}, "gap_under_pressure_meV_per_GPa": {"HSE06": 51.3, "DD-r²SCAN": 50.2, "r²SCAN": 49.6, "HSEsol": 49.6, "G₀W₀": 56.8}, "dipole_to_add_per_unit_charge_for_the_conduction_band_in_HSE06_eV": [17.6, 17.6, 5.3, 0.0, 0.0, 0.0]}, "states": [{"charge": 1, "net_spin_μB": 3, "structure_in_HSE06": {"point_group_within_0.04_Å": "1", "in_words": "One Mg has 5 O at 1.93 to 2.01 Å, 1 O at 2.17 Å and 2 Al at 2.69 to 2.77 Å, and lies on a site of Al, which in the perfect crystal has 6 neighbours at a mean 1.91 Å. One Mg has 5 O at 1.89 to 2.03 Å, 1 O at 2.27 Å and 1 Al at 2.72 Å, and lies on a site of Al, which in the perfect crystal has 6 neighbours at a mean 1.91 Å. The largest moments, in μB, are 0.66 on O, 0.64 on O and 0.63 on O.", "nearest_atoms_Å": ["Mg 1.25 0.73 0.27", "Mg -1.25 -0.73 -0.27", "O 1.96 2.29 1.08", "O 2.12 -0.81 1.04", "O -2.17 0.74 -1.11", "O -2.05 -2.26 -1.23", "O 0.45 -0.71 -1.30", "O -2.69 -0.66 1.13", "O -0.50 0.64 1.24", "O -0.47 -2.00 1.09", "O 2.65 0.61 -1.20", "O 0.43 1.93 -1.16", "Al -1.25 -0.72 2.43", "Al 1.17 3.40 -0.28", "Al -3.58 0.67 0.22"]}, "Bader_charges_and_volumes_in_HSE06": "Mg +1.74 e and 4.2 Å³; Mg +1.74 e and 4.3 Å³; the perfect host's Al +2.59 e and 3.1 Å³; the perfect host's O -1.72 e and 12.0 Å³", "elastic_dipole_eV": {"HSE06": [15.1, 17.6, 23.6, 1.0, -3.1, -2.8], "DD-r²SCAN": [15.2, 19.9, 25.2, 2.7, -3.2, -1.4], "HSEsol": [15.1, 17.2, 22.7, 0.4, -3.1, -3.2]}, "relaxation_volume_Å3": {"HSE06": 11.8, "DD-r²SCAN": 11.7, "HSEsol": 11.1}, "relaxation_volume_with_the_Fermi_level_at_the_conduction_band_Å3": {"HSE06": 20.0, "DD-r²SCAN": 19.8, "HSEsol": 19.1}, "slopes_of_the_formation_energy": {"meV_per_%_of_biaxial_strain": {"(0 0 1)": {"HSE06": -213, "DD-r²SCAN": -229, "HSEsol": -209}}, "meV_per_%_of_strain_under_uniaxial_stress": {"[1 0 0]": {"HSE06": -56, "DD-r²SCAN": -45, "HSEsol": -59}, "[0 1 0]": {"HSE06": -110, "DD-r²SCAN": -109, "HSEsol": -112}, "[1 1 0]": {"HSE06": -58, "DD-r²SCAN": -88, "HSEsol": -50}}}}, {"charge": 0, "net_spin_μB": 2, "structure_in_HSE06": {"point_group_within_0.04_Å": "-1", "in_words": "One Mg has 5 O at 1.89 to 2.04 Å, 1 O at 2.24 Å and 2 Al at 2.73 Å, and lies on a site of Al, which in the perfect crystal has 6 neighbours at a mean 1.91 Å. A second has the same distances. The largest moments, in μB, are 0.67 on O and 0.67 on O.", "nearest_atoms_Å": ["Mg 1.26 0.76 0.30", "Mg -1.26 -0.76 -0.29", "O 1.97 2.31 1.12", "O -1.97 -2.31 -1.11", "O 2.14 -0.78 1.07", "O -2.14 0.78 -1.07", "O 0.49 -0.67 -1.26", "O -0.49 0.67 1.26", "O -0.46 -1.97 1.13", "O 0.46 1.97 -1.13", "O 2.68 0.65 -1.16", "O -2.68 -0.65 1.16", "Al 1.19 3.43 -0.25", "Al -1.19 -3.43 0.25", "Al 1.24 0.71 -2.44", "Al -1.24 -0.71 2.44"]}, "Bader_charges_and_volumes_in_HSE06": "Mg +1.74 e and 4.3 Å³; Mg +1.74 e and 4.3 Å³", "elastic_dipole_eV": {"HSE06": [14.5, 19.5, 15.8, 0.8, -5.1, -1.0], "DD-r²SCAN": [14.6, 21.4, 16.5, 2.3, -5.7, 0.5], "r²SCAN": [12.6, 16.9, 15.8, -0.1, -3.5, -2.0], "HSEsol": [14.5, 18.9, 15.5, 0.4, -5.0, -1.4]}, "relaxation_volume_Å3": {"HSE06": 10.3, "DD-r²SCAN": 10.1, "r²SCAN": 9.5, "HSEsol": 9.8}, "slopes_of_the_formation_energy": {"meV_per_%_of_biaxial_strain": {"(0 0 1)": {"HSE06": -264, "DD-r²SCAN": -280, "r²SCAN": -220, "HSEsol": -256}}, "meV_per_%_of_strain_under_uniaxial_stress": {"[1 0 0]": {"HSE06": -59, "DD-r²SCAN": -51, "r²SCAN": -50, "HSEsol": -61}, "[0 1 0]": {"HSE06": -112, "DD-r²SCAN": -108, "r²SCAN": -108, "HSEsol": -113}, "[1 1 0]": {"HSE06": -107, "DD-r²SCAN": -138, "r²SCAN": -75, "HSEsol": -97}}}}, {"charge": -1, "net_spin_μB": 1, "structure_in_HSE06": {"point_group_within_0.04_Å": "1", "in_words": "One Mg has 5 O at 1.90 to 2.12 Å, 1 O at 2.28 Å and 1 Al at 2.74 Å, and lies 0.15 Å from a site of Al, which in the perfect crystal has 6 neighbours at a mean 1.91 Å. One Mg has 6 O at 1.94 to 2.06 Å and 3 Al at 2.61 to 2.78 Å, and lies on a site of Al, which in the perfect crystal has 6 neighbours at a mean 1.91 Å. The largest moments, in μB, are 0.69 on O.", "nearest_atoms_Å": ["Mg 1.21 0.71 0.31", "Mg -1.21 -0.71 -0.30", "O 0.52 -0.55 -1.11", "O -2.00 -2.27 -1.05", "O 2.16 -0.74 1.19", "O -2.18 0.82 -1.01", "O 1.92 2.31 1.18", "O -0.52 0.71 1.34", "O 2.71 0.72 -1.08", "O 0.42 2.03 -1.06", "O -0.48 -1.93 1.21", "O -2.69 -0.61 1.22", "Al 1.18 0.71 -2.30", "Al 3.53 -0.65 -0.18", "Al -1.22 -3.38 0.31", "Al 1.16 3.45 -0.18"]}, "Bader_charges_and_volumes_in_HSE06": "Mg +1.74 e and 4.3 Å³; Mg +1.74 e and 4.2 Å³", "elastic_dipole_eV": {"HSE06": [18.1, 20.5, 10.2, 0.6, -2.6, -1.0], "DD-r²SCAN": [18.5, 21.6, 10.8, 1.2, -2.9, -0.6], "HSEsol": [17.9, 20.2, 9.7, 0.4, -2.6, -1.1]}, "relaxation_volume_Å3": {"HSE06": 10.0, "DD-r²SCAN": 9.7, "HSEsol": 9.5}, "relaxation_volume_with_the_Fermi_level_at_the_conduction_band_Å3": {"HSE06": 1.8, "DD-r²SCAN": 1.7, "HSEsol": 1.5}, "slopes_of_the_formation_energy": {"meV_per_%_of_biaxial_strain": {"(0 0 1)": {"HSE06": -337, "DD-r²SCAN": -349, "HSEsol": -333}}, "meV_per_%_of_strain_under_uniaxial_stress": {"[1 0 0]": {"HSE06": -101, "DD-r²SCAN": -101, "HSEsol": -102}, "[0 1 0]": {"HSE06": -134, "DD-r²SCAN": -136, "HSEsol": -134}, "[1 1 0]": {"HSE06": -119, "DD-r²SCAN": -132, "HSEsol": -116}}}}], "levels": [{"transition": "(+1/0)", "above_the_valence_band_eV": {"HSE06": 0.19, "DD-r²SCAN": 1.11, "HSEsol": 0.14}, "growth_of_its_distance_from_the_valence_band_meV_per_GPa": {"HSE06": -9, "DD-r²SCAN": -10, "HSEsol": -8}, "growth_of_its_distance_from_the_conduction_band_meV_per_GPa": {"HSE06": 60, "DD-r²SCAN": 60, "HSEsol": 58}}, {"transition": "(0/-1)", "above_the_valence_band_eV": {"HSE06": 0.86, "DD-r²SCAN": 1.87, "HSEsol": 0.81}, "growth_of_its_distance_from_the_valence_band_meV_per_GPa": {"HSE06": -2, "DD-r²SCAN": -3, "HSEsol": -2}, "growth_of_its_distance_from_the_conduction_band_meV_per_GPa": {"HSE06": 53, "DD-r²SCAN": 53, "HSEsol": 52}}], "agreement_of_the_methods": "Each of the defect's volumes and slopes has 3 to 4 methods. Of the 20 that aren't close to zero, they agree on every sign, and their range is a median 7% of the largest size. They agree on the order of the charges' volumes.", "series_in_HSE06": {"hydrostatic_pressure": {"volume_change_%": [-1.5, 0.0, 1.5], "pressure_GPa": [3.99, 0.0, -3.74], "band_gap_eV": [8.369, 8.17, 7.973], "charge_+1": {"change_in_formation_energy_meV": [280, 0, -283], "the_same_at_the_conduction_band_meV": [479, 0, -480], "mean_distance_from_Mg_to_its_5_nearest_O_Å": [1.969, 1.98, 1.992]}, "charge_0": {"change_in_formation_energy_meV": [248, 0, -250], "mean_distance_from_Mg_to_its_5_nearest_O_Å": [1.969, 1.98, 1.991]}, "charge_-1": {"change_in_formation_energy_meV": [240, 0, -242], "mean_distance_from_Mg_to_its_5_nearest_O_Å": [1.98, 1.992, 2.004], "mean_distance_from_Mg_to_its_6_nearest_O_Å": [1.993, 2.006, 2.018]}, "(+1/0)_above_the_valence_band_eV": [0.153, 0.185, 0.218], "(0/-1)_above_the_valence_band_eV": [0.852, 0.86, 0.868]}, "biaxial_strain_on_(0 0 1)": {"strain_%": [-2.0, -1.0, 0.0, 1.0, 2.0], "stress_GPa": [-13.01, -6.29, 0.0, 5.88, 11.37], "volume_change_per_unit_strain": 1.52, "band_gap_eV": [8.594, 8.408, 8.17, 7.843, 7.519], "rise_of_the_valence_top_beyond_its_mean_slope_meV": [222, 88, 0, -2, -6], "charge_+1": {"change_in_formation_energy_meV": [516, 253, 0, -252, -535], "the_same_at_the_conduction_band_meV": [940, 491, 0, -579, -1186], "mean_distance_from_Mg_to_its_5_nearest_O_Å": [1.965, 1.974, 1.98, 1.992, 2.003]}, "charge_0": {"change_in_formation_energy_meV": [468, 250, 0, -275, -569], "mean_distance_from_Mg_to_its_5_nearest_O_Å": [1.961, 1.97, 1.98, 1.991, 2.002]}, "charge_-1": {"change_in_formation_energy_meV": [417, 241, 0, -342, -692], "mean_distance_from_Mg_to_its_5_nearest_O_Å": [1.967, 1.979, 1.992, 2.005, 2.019], "mean_distance_from_Mg_to_its_6_nearest_O_Å": [1.982, 1.994, 2.006, 2.018, 2.031]}, "(+1/0)_above_the_valence_band_eV": [0.137, 0.183, 0.185, 0.162, 0.151], "(0/-1)_above_the_valence_band_eV": [0.809, 0.851, 0.86, 0.793, 0.736]}, "uniaxial_stress_along_[1 0 0]_unless_another_is_named": {"strain_%": [-1.0, 0.0, 1.0], "stress_GPa": [-4.3, 0.0, 4.23], "volume_change_per_unit_strain": 0.53, "band_gap_eV": [8.242, 8.17, 8.053], "rise_of_the_valence_top_beyond_its_mean_slope_meV": [40, 0, 0], "charge_+1": {"direction": ["[1 0 0]", null, "[0 1 0]"], "change_in_formation_energy_meV": [90, 0, -118], "the_same_at_the_conduction_band_meV": [162, 0, -235], "mean_distance_from_Mg_to_its_5_nearest_O_Å": [1.974, 1.98, 1.985]}, "charge_0": {"direction": ["[1 0 0]", null, "[0 1 0]"], "change_in_formation_energy_meV": [54, 0, -115], "mean_distance_from_Mg_to_its_5_nearest_O_Å": [1.975, 1.98, 1.984]}, "charge_-1": {"direction": ["[1 0 0]", null, "[0 1 0]"], "change_in_formation_energy_meV": [58, 0, -136], "mean_distance_from_Mg_to_its_5_nearest_O_Å": [1.986, 1.992, 1.996], "mean_distance_from_Mg_to_its_6_nearest_O_Å": [2.002, 2.006, 2.011]}, "(+1/0)_above_the_valence_band_eV": [0.149, 0.185, 0.188], "(0/-1)_above_the_valence_band_eV": [0.864, 0.86, 0.839]}}, "run_times": ["HSE06 relaxation and search for lower states of the perfect supercell, in the DFT code (190 atoms): 35 s on one H200.", "HSE06 relaxation and search for lower states, in the DFT code, 3 runs (190 atoms): 30 to 42 s each on one H100.", "HSE06 relaxations and searches for lower states under strain of the perfect supercell, in the DFT code (190 atoms): 43 s on one H100.", "HSE06 relaxations and searches for lower states under strain of the perfect supercell, in the DFT code, 3 runs (190 atoms): 38 to 74 s each on one H200.", "HSE06 relaxations and searches for lower states under strain, in the DFT code, 3 runs (190 atoms): 185 to 249 s each on one H100.", "DD-r²SCAN relaxation and search for lower states of the perfect supercell, in the DFT code (190 atoms): 36 s on one H200.", "DD-r²SCAN relaxation and search for lower states, in the DFT code, 3 runs (190 atoms): 45 to 68 s each on one H100.", "r²SCAN relaxation and search for lower states of the perfect supercell, in the DFT code (190 atoms): 118 s on 8 vCPUs (AMD EPYC).", "r²SCAN relaxation and search for lower states, in the DFT code, 3 runs (190 atoms): 369 to 620 s each on 8 vCPUs (AMD EPYC 9755).", "HSEsol relaxation and search for lower states of the perfect supercell, in the DFT code (190 atoms): 35 s on one H200.", "HSEsol relaxation and search for lower states, in the DFT code, 3 runs (190 atoms): 39 to 62 s each on one H100."]}